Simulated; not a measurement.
{"series": "Adsorption of the compounds SiX4 on Si(100)-(2×1), with one NH₂ and one H on each dimer, and every NH₂ on the same side of the row, beyond DFT", "what_changes": "the ligands", "about": "These values are gathered from the members' own records, and the series may have further members that aren't given here. A pair of members is compared in the methods that have both. The methods disagree on it if two put it in opposite orders, each by more than any stated margin, and it's otherwise too close to tell if one is within that margin. Signs are counted likewise. A percentage is null where the mean size is within the margin. Agreement between methods doesn't show that they're right.", "quantities": [{"quantity": "adsorption energy, in eV", "methods_and_checks": ["Plane-wave PAW DFT, with one adsorbate in a periodic slab's cell. A learned potential proposed the poses, r²SCAN+rVV10 relaxed the best, and the other functionals took its lowest structure, which they relaxed again on metals and left as it was elsewhere, so another form may be lower in them. Each value is for the lowest structure found in which the adsorbate stays whole, counted from the clean slab and the free adsorbate, and is negative for binding. A member that reacted in every start, or in effect in its lowest structure, is missing. Reactions weren't searched for and no barrier was calculated, so a member with no remark on a lower product may be only metastable too. Members can also differ in their cell, as each one's coverage shows, and unlike surfaces in their slab's thickness and in how fully they're ended. The methods beyond DFT are single points on r²SCAN+rVV10's structures. The RPA takes the whole slab and PBEsol's orbitals, and rSE adds renormalised single excitations. A CCSD(T)-corrected value is RPA+rSE's on the slab, or failing that r²SCAN+rVV10's, plus CCSD(T)'s difference from it on a capped cluster."], "members": [{"member": "SiH4", "note": "0.8 per nm²; no bond to the surface; in r²SCAN+rVV10 its class is unchecked against measurements; in CCSD(T) its class is unchecked against measurements", "CCSD(T)-corrected": -0.2, "RPA+rSE": -0.2, "RPA": -0.13, "r²SCAN+rVV10": -0.2, "rev-vdW-DF2": -0.19, "RPBE-D3": -0.18, "HSE06-D3": -0.27, "ωB97M-V": -0.25}, {"member": "SiCl4", "note": "0.8 per nm²; Si bonded to the surface's N at 1.99 Å; in r²SCAN+rVV10 its class is unchecked against measurements; in CCSD(T) its class is unchecked against measurements", "CCSD(T)-corrected": -0.39, "RPA+rSE": -0.49, "RPA": -0.26, "r²SCAN+rVV10": -0.41, "rev-vdW-DF2": -0.38, "RPBE-D3": -0.29, "HSE06-D3": -0.56, "ωB97M-V": -0.54}], "agreement": {"margin": 0.05, "all methods": {"on_each_member's_sign": {"agree": 2, "disagree": 0}, "on_each_pair's_order": {"agree": 1, "disagree": 0}}, "RPA+rSE against CCSD(T)-corrected": {"on_each_member's_sign": {"agree": 2, "disagree": 0}, "on_each_pair's_order": {"agree": 1, "disagree": 0}, "mean_difference": -0.05, "mean_absolute_difference_as_percent_of_the_mean_size": 16.9, "mean_absolute_difference_in_changes_between_members_as_percent_of_their_mean_size": 52.6}, "RPA against CCSD(T)-corrected": {"on_each_member's_sign": {"agree": 2, "disagree": 0}, "on_each_pair's_order": {"agree": 1, "disagree": 0}, "mean_difference": 0.1, "mean_absolute_difference_as_percent_of_the_mean_size": 33.9, "mean_absolute_difference_in_changes_between_members_as_percent_of_their_mean_size": 31.6}, "r²SCAN+rVV10 against CCSD(T)-corrected": {"on_each_member's_sign": {"agree": 2, "disagree": 0}, "on_each_pair's_order": {"agree": 1, "disagree": 0}, "mean_difference": -0.01, "mean_absolute_difference_as_percent_of_the_mean_size": 3.4, "mean_absolute_difference_in_changes_between_members_as_percent_of_their_mean_size": 10.5}, "rev-vdW-DF2 against CCSD(T)-corrected": {"on_each_member's_sign": {"agree": 2, "disagree": 0}, "on_each_pair's_order": {"agree": 1, "disagree": 0}, "mean_difference": 0.01, "mean_absolute_difference_as_percent_of_the_mean_size": 3.4, "mean_absolute_difference_in_changes_between_members_as_percent_of_their_mean_size": 0.0}, "RPBE-D3 against CCSD(T)-corrected": {"on_each_member's_sign": {"agree": 2, "disagree": 0}, "on_each_pair's_order": {"agree": 1, "disagree": 0}, "mean_difference": 0.06, "mean_absolute_difference_as_percent_of_the_mean_size": 20.3, "mean_absolute_difference_in_changes_between_members_as_percent_of_their_mean_size": 42.1}, "HSE06-D3 against CCSD(T)-corrected": {"on_each_member's_sign": {"agree": 2, "disagree": 0}, "on_each_pair's_order": {"agree": 1, "disagree": 0}, "mean_difference": -0.12, "mean_absolute_difference_as_percent_of_the_mean_size": 40.7, "mean_absolute_difference_in_changes_between_members_as_percent_of_their_mean_size": 52.6}, "ωB97M-V against CCSD(T)-corrected": {"on_each_member's_sign": {"agree": 2, "disagree": 0}, "on_each_pair's_order": {"agree": 1, "disagree": 0}, "mean_difference": -0.1, "mean_absolute_difference_as_percent_of_the_mean_size": 33.9, "mean_absolute_difference_in_changes_between_members_as_percent_of_their_mean_size": 52.6}}}]}